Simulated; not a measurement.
{"series": "Thermal ALD on ScSi(010) from Sc(MeCp)3", "what_changes": "the co-reactant", "about": "These values are gathered from the members' own records, and the series may have further members that aren't given here. A pair of members is compared in the methods that have both. The methods disagree on it if two put it in opposite orders, each by more than any stated margin, and it's otherwise too close to tell if one is within that margin. Signs are counted likewise. A percentage is null where the mean size is within the margin. Agreement between methods doesn't show that they're right.", "quantities": [{"quantity": "the width of the film's window of self-limited growth up to 400 °C, in K (25 for each temperature in it)", "methods_and_checks": ["Our own mean-field simulations of thermal ALD on one face of the film, every 25 °C from 50 to 650 °C, with rate constants from plane-wave DFT: rev-vdW-DF2's structures and vibrations, and each functional's single points. Doses are 10 Pa of the precursor for 2 s and 100 Pa of each co-reactant for 10 s. optB88-vdW is close kin to rev-vdW-DF2, and RPBE has no dispersion, which can give a molecule a false barrier to landing. The model has only the film's own surface and buries free carbon only where a quantity says so, so it can miss the decomposition that ends a real window. It assumes that by-products never return, so that an uphill cycle can run, that a dose of Si or B limits itself, and that just one layer of a compound film can react in a cycle, and mixes freely. It also assumes that H and a co-reactant's own species don't crowd the precursor's, though in DFT's layers they do. Many windows rest on that, so a note gives rev-vdW-DF2's value with shared crowding where it differs. Each cycle has its own list of steps, whose choice can change a carbon-bearing precursor's growth hundreds of times, and decide whether there is any. A full layer can jam, since a step's products need their whole size in it, which can give a false lack of growth. Growth can be very sensitive to those sizes: making one residue 7% smaller cut one cycle's a hundredfold, and giving fragments that differ only in H their own sizes, in place of one, moved some onsets by over 200 K, in several functionals alike. Growth counts as the film's where it's near its composition, the precursor doesn't go on depositing with its residues, and no one foreign solid stays favoured, with over one atom a nm² of its foreign elements on the face, through all the doses (in unlimited growth, the precursor's) of the last cycle, or of most of the last ones where they swing. One usually is after some dose, so a real film may be impure. Growth doesn't count as self-limited where a longer dose of the precursor, or of a co-reactant with Al or Zn, was found to raise the deposit steeply, to several layers. All four functionals put every checked deposition from a halide, a carbonyl or RuO4 too far uphill, by about half of its enthalpy's mean size, so a lack of growth, or etching, may be false even where they agree. This model missed our pass mark against published processes (70% of each outcome right, and temperatures within 50 K, better than guessing their median and 75% in order). So did an earlier version, whose cases guided its changes. It ran at its own doses, on flat faces, and is fitted to no case, but wasn't built blind to any. Growth counted, self-limited or not, at any temperature that the paper tried, unless one foreign solid stayed favoured. The figures are rev-vdW-DF2's. Its new cases are too few for a pass. Of 6 processes that grew the metal, it grew it in 3, but all of those are just old cases with one more dose. In 6 that grew an oxide or a nitride, it grew no metal, but nothing else either. For 7 precursors, its temperatures of decomposition were a mean 219 K from the published ones (42% of the absolute temperature; +162 K with its sign), or 120 K (23%; +40 K) if their carbon can become graphite, against 85 K for guessing their median. Many of the published ones are only upper bounds, and one is disputed. On the old cases, which are no test of the changes, it grew the metal in 19 of the 24 that did (RPBE in 4, and rev-vdW-DF2 in 2 if every adsorbate crowds every other), and wrongly in 3 of the 11 that didn't. It was off by 78 K (16%; +58 K) in 18 lowest reported temperatures of growth, against 47 K for guessing, and by 267 K (50%; +255 K) in 8 of decomposition, or 126 K (24%; +37 K) with graphite, against 86 K. Temperatures outside 50 to 650 °C count as those ends, and without graphite 9 of the 15 precursors didn't decompose below 650 °C. Most of the processes that grew the metal burn the ligands of Ru, Rh or Ir, and none confirms the model's growth from a chloride, or of a silicide or an aluminide. The model also missed our pass mark on published processes for Co, Cu, Ni, Pt, W and four nitrides, with no silicide or aluminide among them. They were listed beforehand, but the model was then changed after runs on closely related cycles, and a few weren't calculated. In rev-vdW-DF2 it grew the metal in 13 of 15 that did (7 if every adsorbate crowds every other, and 4 in RPBE), though two of those were only a Cu precursor's own decomposition. The count stayed at 13 until more of nitrogen's steps were added, which made it 14, but that came after these results had been seen, so the gain is no test. It grew the metal in just 2 of 12 more that had been set aside as poorer tests. It grew a conducting nitride in 2 of 10 that did, and only from 450 °C. Of 28 that gave an oxide, another nitride or nothing, it wrongly grew the conductor in 11 (4 with that crowding), and nothing in 14. With O₂ or O₃ as the only co-reactant, all 12 processes of Co, Cu, Ni and W really gave oxides, but it gave the metal in 7. It was off by a mean 122 K (23% of the absolute temperature; +89 K with its sign) in 11 lowest reported temperatures of growth, most of all on the nitrides, against 79 K for guessing their median. In 11 temperatures of decomposition, many only bounds and none on Cu or Ni, it was off by 264 K (51%; +264 K), or 135 K (26%; +84 K) with graphite, against 66 K. Those figures count as 650 °C the 2 that didn't grow below that, and the 7 that didn't decompose (1 with graphite)."], "members": [{"member": "Si2Cl6 and then H2", "note": "Any metal from the precursor by itself grows at this compound face's rates, though it would soon cover the face, so such growth may be false. As the precursor lands, a ligand already lets go of much of its hold on the metal, so its binding includes that, and its first barriers aren't those of the whole molecule. Whether a search finds such a form is partly chance, and can make similar precursors' binding differ by over 2 eV. The precursor's carbon has no sink in the model's main runs, so any that stays shuts the face, and limits the growth by assumption. A lack of deposition by the precursor alone, or a window's upper end, is therefore no sign that it's stable. In the other limit, if its carbon can also become graphite with no barrier, which may be too easy, the precursor alone first goes on depositing at 325 °C in rev-vdW-DF2. Only bare C atoms and chains become graphite, so any other fragments can jam the face, and delay that by over 100 K. ScCl3 leaves as fast as its vapour pressure in the model allows at 325 °C in optB88-vdW. That rate is an upper bound, and the pressure can be several powers of ten off, so any etching, onset or end of growth there is unsure. At 325 to 375 °C in optB88-vdW the cycles don't settle, but swing, and their mean is given. Such swings need the model's uniform layer, and may not be real.", "rev-vdW-DF2": 0.0, "r²SCAN+rVV10": 0.0, "optB88-vdW": 0.0, "RPBE": 0.0}, {"member": "Si2H6", "note": "Any metal from the precursor by itself grows at this compound face's rates, though it would soon cover the face, so such growth may be false. As the precursor lands, a ligand already lets go of much of its hold on the metal, so its binding includes that, and its first barriers aren't those of the whole molecule. Whether a search finds such a form is partly chance, and can make similar precursors' binding differ by over 2 eV. The precursor's carbon has no sink in the model's main runs, so any that stays shuts the face, and limits the growth by assumption. A lack of deposition by the precursor alone, or a window's upper end, is therefore no sign that it's stable. In the other limit, if its carbon can also become graphite with no barrier, which may be too easy, the precursor alone first goes on depositing at 325 °C in rev-vdW-DF2. Only bare C atoms and chains become graphite, so any other fragments can jam the face, and delay that by over 100 K.", "rev-vdW-DF2": 0.0, "r²SCAN+rVV10": 0.0, "optB88-vdW": 0.0, "RPBE": 0.0}, {"member": "Si3H8", "note": "Any metal from the precursor by itself grows at this compound face's rates, though it would soon cover the face, so such growth may be false. As the precursor lands, a ligand already lets go of much of its hold on the metal, so its binding includes that, and its first barriers aren't those of the whole molecule. Whether a search finds such a form is partly chance, and can make similar precursors' binding differ by over 2 eV. The precursor's carbon has no sink in the model's main runs, so any that stays shuts the face, and limits the growth by assumption. A lack of deposition by the precursor alone, or a window's upper end, is therefore no sign that it's stable. In the other limit, if its carbon can also become graphite with no barrier, which may be too easy, the precursor alone first goes on depositing at 325 °C in rev-vdW-DF2. Only bare C atoms and chains become graphite, so any other fragments can jam the face, and delay that by over 100 K.", "rev-vdW-DF2": 0.0, "r²SCAN+rVV10": 0.0, "optB88-vdW": 0.0, "RPBE": 0.0}, {"member": "SiCl4 and then H2", "note": "Any metal from the precursor by itself grows at this compound face's rates, though it would soon cover the face, so such growth may be false. As the precursor lands, a ligand already lets go of much of its hold on the metal, so its binding includes that, and its first barriers aren't those of the whole molecule. Whether a search finds such a form is partly chance, and can make similar precursors' binding differ by over 2 eV. The precursor's carbon has no sink in the model's main runs, so any that stays shuts the face, and limits the growth by assumption. A lack of deposition by the precursor alone, or a window's upper end, is therefore no sign that it's stable. In the other limit, if its carbon can also become graphite with no barrier, which may be too easy, the precursor alone first goes on depositing at 325 °C in rev-vdW-DF2. Only bare C atoms and chains become graphite, so any other fragments can jam the face, and delay that by over 100 K. ScCl3 leaves as fast as its vapour pressure in the model allows at 325 °C in optB88-vdW. That rate is an upper bound, and the pressure can be several powers of ten off, so any etching, onset or end of growth there is unsure. Near or below the simulated amounts of Cl*, DFT's layers rebuild the face or react, so their saturation is unsure, and a real face may go on reacting.", "rev-vdW-DF2": 0.0, "r²SCAN+rVV10": 0.0, "optB88-vdW": 0.0, "RPBE": 0.0}, {"member": "SiH2Cl2", "note": "Any metal from the precursor by itself grows at this compound face's rates, though it would soon cover the face, so such growth may be false. As the precursor lands, a ligand already lets go of much of its hold on the metal, so its binding includes that, and its first barriers aren't those of the whole molecule. Whether a search finds such a form is partly chance, and can make similar precursors' binding differ by over 2 eV. The precursor's carbon has no sink in the model's main runs, so any that stays shuts the face, and limits the growth by assumption. A lack of deposition by the precursor alone, or a window's upper end, is therefore no sign that it's stable. In the other limit, if its carbon can also become graphite with no barrier, which may be too easy, the precursor alone first goes on depositing at 325 °C in rev-vdW-DF2. Only bare C atoms and chains become graphite, so any other fragments can jam the face, and delay that by over 100 K.", "rev-vdW-DF2": 0.0, "r²SCAN+rVV10": 0.0, "optB88-vdW": 0.0, "RPBE": 0.0}, {"member": "SiH2I2", "note": "Any metal from the precursor by itself grows at this compound face's rates, though it would soon cover the face, so such growth may be false. As the precursor lands, a ligand already lets go of much of its hold on the metal, so its binding includes that, and its first barriers aren't those of the whole molecule. Whether a search finds such a form is partly chance, and can make similar precursors' binding differ by over 2 eV. The precursor's carbon has no sink in the model's main runs, so any that stays shuts the face, and limits the growth by assumption. A lack of deposition by the precursor alone, or a window's upper end, is therefore no sign that it's stable. In the other limit, if its carbon can also become graphite with no barrier, which may be too easy, the precursor alone first goes on depositing at 325 °C in rev-vdW-DF2. Only bare C atoms and chains become graphite, so any other fragments can jam the face, and delay that by over 100 K. ", "rev-vdW-DF2": 0.0, "r²SCAN+rVV10": 0.0, "optB88-vdW": 0.0, "RPBE": 0.0}, {"member": "SiH3CH3", "note": "Any metal from the precursor by itself grows at this compound face's rates, though it would soon cover the face, so such growth may be false. As the precursor lands, a ligand already lets go of much of its hold on the metal, so its binding includes that, and its first barriers aren't those of the whole molecule. Whether a search finds such a form is partly chance, and can make similar precursors' binding differ by over 2 eV. The precursor's carbon has no sink in the model's main runs, so any that stays shuts the face, and limits the growth by assumption. A lack of deposition by the precursor alone, or a window's upper end, is therefore no sign that it's stable. In the other limit, if its carbon can also become graphite with no barrier, which may be too easy, the precursor alone first goes on depositing at 325 °C in rev-vdW-DF2. Only bare C atoms and chains become graphite, so any other fragments can jam the face, and delay that by over 100 K.", "rev-vdW-DF2": 0.0, "r²SCAN+rVV10": 0.0, "optB88-vdW": 0.0, "RPBE": 0.0}, {"member": "SiH3Cl", "note": "Any metal from the precursor by itself grows at this compound face's rates, though it would soon cover the face, so such growth may be false. As the precursor lands, a ligand already lets go of much of its hold on the metal, so its binding includes that, and its first barriers aren't those of the whole molecule. Whether a search finds such a form is partly chance, and can make similar precursors' binding differ by over 2 eV. The precursor's carbon has no sink in the model's main runs, so any that stays shuts the face, and limits the growth by assumption. A lack of deposition by the precursor alone, or a window's upper end, is therefore no sign that it's stable. In the other limit, if its carbon can also become graphite with no barrier, which may be too easy, the precursor alone first goes on depositing at 325 °C in rev-vdW-DF2. Only bare C atoms and chains become graphite, so any other fragments can jam the face, and delay that by over 100 K.", "rev-vdW-DF2": 0.0, "r²SCAN+rVV10": 0.0, "optB88-vdW": 0.0, "RPBE": 0.0}, {"member": "SiH3N(CH3)2", "note": "Any metal from the precursor by itself grows at this compound face's rates, though it would soon cover the face, so such growth may be false. As the precursor lands, a ligand already lets go of much of its hold on the metal, so its binding includes that, and its first barriers aren't those of the whole molecule. Whether a search finds such a form is partly chance, and can make similar precursors' binding differ by over 2 eV. The precursor's carbon has no sink in the model's main runs, so any that stays shuts the face, and limits the growth by assumption. A lack of deposition by the precursor alone, or a window's upper end, is therefore no sign that it's stable. In the other limit, if its carbon can also become graphite with no barrier, which may be too easy, the precursor alone first goes on depositing at 325 °C in rev-vdW-DF2. Only bare C atoms and chains become graphite, so any other fragments can jam the face, and delay that by over 100 K.", "rev-vdW-DF2": 0.0, "r²SCAN+rVV10": 0.0, "optB88-vdW": 0.0, "RPBE": 0.0}, {"member": "SiH4", "note": "Any metal from the precursor by itself grows at this compound face's rates, though it would soon cover the face, so such growth may be false. As the precursor lands, a ligand already lets go of much of its hold on the metal, so its binding includes that, and its first barriers aren't those of the whole molecule. Whether a search finds such a form is partly chance, and can make similar precursors' binding differ by over 2 eV. The precursor's carbon has no sink in the model's main runs, so any that stays shuts the face, and limits the growth by assumption. A lack of deposition by the precursor alone, or a window's upper end, is therefore no sign that it's stable. In the other limit, if its carbon can also become graphite with no barrier, which may be too easy, the precursor alone first goes on depositing at 325 °C in rev-vdW-DF2. Only bare C atoms and chains become graphite, so any other fragments can jam the face, and delay that by over 100 K.", "rev-vdW-DF2": 0.0, "r²SCAN+rVV10": 0.0, "optB88-vdW": 0.0, "RPBE": 0.0}, {"member": "SiH4 and then H2", "note": "Any metal from the precursor by itself grows at this compound face's rates, though it would soon cover the face, so such growth may be false. As the precursor lands, a ligand already lets go of much of its hold on the metal, so its binding includes that, and its first barriers aren't those of the whole molecule. Whether a search finds such a form is partly chance, and can make similar precursors' binding differ by over 2 eV. The precursor's carbon has no sink in the model's main runs, so any that stays shuts the face, and limits the growth by assumption. A lack of deposition by the precursor alone, or a window's upper end, is therefore no sign that it's stable. In the other limit, if its carbon can also become graphite with no barrier, which may be too easy, the precursor alone first goes on depositing at 325 °C in rev-vdW-DF2. Only bare C atoms and chains become graphite, so any other fragments can jam the face, and delay that by over 100 K.", "rev-vdW-DF2": 0.0, "r²SCAN+rVV10": 0.0, "optB88-vdW": 0.0, "RPBE": 0.0}, {"member": "SiHCl3 and then H2", "note": "Any metal from the precursor by itself grows at this compound face's rates, though it would soon cover the face, so such growth may be false. As the precursor lands, a ligand already lets go of much of its hold on the metal, so its binding includes that, and its first barriers aren't those of the whole molecule. Whether a search finds such a form is partly chance, and can make similar precursors' binding differ by over 2 eV. The precursor's carbon has no sink in the model's main runs, so any that stays shuts the face, and limits the growth by assumption. A lack of deposition by the precursor alone, or a window's upper end, is therefore no sign that it's stable. In the other limit, if its carbon can also become graphite with no barrier, which may be too easy, the precursor alone first goes on depositing at 325 °C in rev-vdW-DF2. Only bare C atoms and chains become graphite, so any other fragments can jam the face, and delay that by over 100 K. Near or below the simulated amounts of Cl*, DFT's layers rebuild the face or react, so their saturation is unsure, and a real face may go on reacting.", "rev-vdW-DF2": 0.0, "r²SCAN+rVV10": 0.0, "optB88-vdW": 0.0, "RPBE": 0.0}], "agreement": {"margin": 25.0, "all methods but RPBE": {"on_each_member's_sign": {"agree": 0, "disagree": 0, "too_close_to_tell": 12}, "on_each_pair's_order": {"agree": 0, "disagree": 0, "too_close_to_tell": 66}}, "all methods": {"on_each_member's_sign": {"agree": 0, "disagree": 0, "too_close_to_tell": 12}, "on_each_pair's_order": {"agree": 0, "disagree": 0, "too_close_to_tell": 66}}, "r²SCAN+rVV10 against rev-vdW-DF2": {"on_each_member's_sign": {"agree": 0, "disagree": 0, "too_close_to_tell": 12}, "on_each_pair's_order": {"agree": 0, "disagree": 0, "too_close_to_tell": 66}, "mean_difference": 0.0, "mean_absolute_difference_as_percent_of_the_mean_size": null, "mean_absolute_difference_in_changes_between_members_as_percent_of_their_mean_size": null}, "optB88-vdW against rev-vdW-DF2": {"on_each_member's_sign": {"agree": 0, "disagree": 0, "too_close_to_tell": 12}, "on_each_pair's_order": {"agree": 0, "disagree": 0, "too_close_to_tell": 66}, "mean_difference": 0.0, "mean_absolute_difference_as_percent_of_the_mean_size": null, "mean_absolute_difference_in_changes_between_members_as_percent_of_their_mean_size": null}, "RPBE against rev-vdW-DF2": {"on_each_member's_sign": {"agree": 0, "disagree": 0, "too_close_to_tell": 12}, "on_each_pair's_order": {"agree": 0, "disagree": 0, "too_close_to_tell": 66}, "mean_difference": 0.0, "mean_absolute_difference_as_percent_of_the_mean_size": null, "mean_absolute_difference_in_changes_between_members_as_percent_of_their_mean_size": null}}}]}